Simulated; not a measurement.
{"film": "amorphous In–La oxide (In:La = 5:1)", "defect": "an oxygen vacancy", "series": "Oxygen vacancies in amorphous In–La oxide (In:La = 5:1), from site to site", "method": "Plane-wave PAW DFT in our DFT code, at the one k-point (¼, ¼, ¼) and at the film's own fixed lattice. r²SCAN found the structures, with the middle of a smooth cutoff at 330 eV in the searches and then at 540 eV. HSE06, DD-PBE0 and HISS are single points at those structures, at 510 eV. DD-PBE0 has 1/ε∞ = 0.245 of exact exchange, by the film's calculated ε∞, and HISS is a double range-separated hybrid. An even number of electrons was relaxed without spin, and then tested for a lower magnetic state in r²SCAN, but in the hybrids only at saddles with a narrow gap. \"HSE06, relaxed\" is no single point, but has each structure converged again in HSE06. At each charge DFT relaxed starting structures about the site, and for a full shell that stayed there a learned potential proposed more. The lowest form at the site was taken, which needn't be the lowest in the cell. Where hops were searched, it then settled, step by step, into any lower minimum that it reaches with its electrons kept, either over less than 0.2 eV or, if that minimum is no hop away, by a way no higher than its lowest hop. Values are for the settled form unless they say otherwise. A vacancy lies at that O site of the perfect film which is left over when all O are matched to those by the least movement, so it can move while trapped electrons stay on some of the same metals. An ionised one often settles at another site, and its main level then includes that move. Annealing, which wasn't done, would let an ionised one find lower sites and the glass close up further about it, and so raise its levels. Where no other start held two electrons, some moved metals or an O by 1 to 3 Å to make room for them, and how fast such a form arises is unknown. A hop moves an O or H by over 1.5 Å to another site, or changes what an H is bonded to. It keeps any trapped electrons at every minimum and saddle on its way, and in r²SCAN has a barrier back of at least 0.15 eV. Its barrier is r²SCAN's highest saddle over the start, with no zero-point energy or correction for images. Where it has several, those within 0.1 eV of that one were tested too, and some lower ones, as where its prefactor is large. Its rate adds the waiting time over any of them that lengthens the wait by a quarter or more in some method. An untested one may still be the slowest. A rate is along that one way, and counts no time in any minimum but the start. A hop's end may fall further. A single hop may be undone, so these aren't the activation energies of diffusion. Climbing-image nudged elastic bands (NEBs) ran towards the likeliest neighbouring minima. A saddle was sought at each hump, and any that converged was relaxed down both sides, until saddles, or NEBs with no hump, joined the two ends, or a few rounds had run. The lowest hops found are given, with each sort of end in turn. Rates are from harmonic transition-state theory with quantum modes and no thermal expansion, times Skodje and Truhlar's tunnelling factor for a parabolic barrier. A prefactor is one saddle's rate divided by exp(−barrier/kT), so it includes the zero-point energy, which the barrier leaves out. Every method's rate has r²SCAN's prefactor, in which any other mode within 15 cm⁻¹ of zero counts as 15. The modes are the whole cell's, at the lower cutoff. Structures and charges are r²SCAN's. A metal counts as bonded to O and to H within 2.65 and 2.45 Å for In and 3.2 and 2.9 Å for La. A bond to O is broken or made if it passes that by 0.15 Å on both sides. Coordinates are in Å from the O, the vacant site, the H or the middle of two H.", "film's_making": "The film is modelled by 6 cubic and periodic cells of 150 atoms, with no surface and no hydrogen of their own. They're fully oxidised (In at +3, La at +3), so no cation dopes them, and they have no carriers. A learned potential cooled each from a melt, at 30 K/ps from 1,900 to 700 K, at no pressure. Its cations began mixed at random, and cells so small can't show whether they would separate. r²SCAN relaxed the cells to zero pressure, though a cube keeps a shear stress, mostly of 1 to 2 GPa, and aged them: it put a vacancy (neutral, and +2) or a proton at each O, or a hydride beside each metal atom, relaxed, undid that and relaxed again, and kept forms that were over 0.04 eV lower with no O–O or metal–metal bond. A wider search can still find lower ones. A sputtered or ALD film isn't made so, and its structure may differ.", "known_errors": "A random sample of defects was repeated, across some tens of amorphous oxides of In or Sn with various other cations. At the same structures, 55 r²SCAN barriers differed in VASP by 0.04 eV (root mean square; 5% of their mean). Against the RPA at the same structures, 227 barriers differed by 14% of their mean in r²SCAN, 8% in HSE06, 7% in DD-PBE0 and 18% in HISS (root mean squares). On average r²SCAN's were 7% lower, and HISS's 7% higher. The following tests are of the same methods in amorphous In–Ga–Zn oxides, and not in this film. At 34 sites r²SCAN's search was repeated with twice the effort and another seed. Of their 50 lowest barriers, 37 stayed within 0.05 eV. The rest moved by a median of 24%, and three several-fold, mostly as the defect began in another form. At the full cutoff and with opposite finite differences, 12 hops' r²SCAN prefactors moved by 0.08 of a decade (root mean square; 20%), but the harmonic approximation itself wasn't tested. Converged again in cells eight times as large, in r²SCAN at the lower cutoff, 61 barriers moved by 0.10 eV (root mean square; 12% of their mean), and most where the defect rearranges the film widely. Nine more had saddles whose filled level lay over r²SCAN's conduction edge or within 0.3 eV of it, and at least four of those ionised. Even with their electrons kept at the defect, the nine fell by 25% on average (17% in HSE06 at those structures), and two by over 75%. ", "lab_check": "Nothing that this method gives for defects in this film has been checked against measurements. Against six measured amorphous oxides with Sn or Mg, HSE06's gaps were on average 31% too narrow, and HISS's and DD-PBE0's 12 and 15% off (root mean squares). What follows is of the same method in oxides of In, Ga and Zn alone. We found no measured barrier or rate that is known to be this defect's, so these values are unchecked. Models of films' anneals and transistors' drift that were built on like calculations have missed their tests against measurements.", "cell": {"atoms": "In50 La10 O90", "side_Å": 12.79, "film's_density_g/cm³": 6.82}, "site": "cell 2, site 79 (In3La), an O that was chosen at random, apart from its cell's others, but its defect then led to a lower form of the cell, in which it needn't be a typical one", "charges": [{"charge": "+2", "start": {"vacant_O_site_in_the_perfect_film,_which_isn't_the_chosen_one": {"its_metals_(and_how_many_O_each_has)": "In at 2.12 Å (6 O), In at 2.15 Å (6 O), In at 2.17 Å (6 O), In at 2.50 Å (6 O)", "Bader_charge_e": -1.28, "electron's_potential_energy_over_the_mean_at_O_eV": 0.02}}, "search": "19 relaxations at neighbouring places, 32 NEBs and 36 saddles", "hops": [{"hop": "the vacancy moves", "saddles_on_the_way": 1, "film's_change": {"furthest_move": "O by 2.02 Å", "move_over_0.5_Å": "3 O", "bonds_broken": "2 In–O and 1 La–O", "bonds_made": "2 In–O and 1 La–O"}, "saddle": {"its_unstable_mode_moves_most": "O", "moving_O's_metals": "In at 2.03 Å (5 O), In at 2.08 Å (6 O), La at 2.50 Å (7 O)", "atoms_within_3.5_Å_of_the_moving_O_xyz": "O 0.00 0.00 0.00; In -1.70 1.11 -0.03; In 1.99 0.57 -0.23; La 0.05 -2.38 -0.77; O -1.91 -1.71 0.43; O 2.14 0.34 1.85; O 2.44 -1.56 -0.62; In -1.39 -1.12 2.38; O -1.48 1.53 -2.14; O 1.47 2.72 0.32; O -2.58 0.60 1.88; In 1.09 2.02 2.56", "imaginary_wavenumber_cm⁻¹": 44}, "end": {"metals_about_the_emptied_site": "In2La"}, "end_over_the_start_eV": {"r²SCAN": -0.1, "HSE06": -0.1, "DD-PBE0": -0.1, "HISS": -0.14, "HSE06, relaxed": -0.09}, "barrier_eV": {"r²SCAN": 0.24, "HSE06": 0.14, "DD-PBE0": 0.15, "HISS": 0.02, "HSE06, relaxed": 0.16}, "barrier's_range_across_methods": {"eV": 0.22, "percent_of_their_mean": 157}, "zero-point_change_eV": 0.03, "rates": {"100 °C": {"prefactor_THz": 1.6, "log10_of_the_rate_per_second": {"r²SCAN": 8.9, "HSE06": 10.3, "DD-PBE0": 10.2, "HSE06, relaxed": 10.0}, "range_in_decades": 1.3}, "250 °C": {"prefactor_THz": 1.8, "log10_of_the_rate_per_second": {"r²SCAN": 9.9, "HSE06": 10.9, "DD-PBE0": 10.8, "HSE06, relaxed": 10.7}, "range_in_decades": 1.0}, "400 °C": {"prefactor_THz": 2.0, "log10_of_the_rate_per_second": {"r²SCAN": 10.5, "HSE06": 11.2, "DD-PBE0": 11.2, "HSE06, relaxed": 11.1}, "range_in_decades": 0.7}}, "notes": ["No rate is given where the highest saddle counted, with its zero-point energy, is under 2kT, or where it would pass kT/h, as the theory then fails."]}, {"hop": "the vacancy moves", "saddles_on_the_way": 1, "film's_change": {"furthest_move": "O by 2.09 Å", "move_over_0.5_Å": "3 O", "bonds_broken": "3 In–O", "bonds_made": "2 In–O"}, "saddle": {"its_unstable_mode_moves_most": "O", "moving_O's_metals": "In at 2.12 Å (5 O), In at 2.12 Å (5 O), In at 2.16 Å (6 O)", "atoms_within_3.5_Å_of_the_moving_O_xyz": "O 0.00 0.00 0.00; In 0.24 1.21 1.72; In -1.58 1.20 -0.75; In 1.76 -1.22 0.24; O 1.24 -1.70 -1.82; In -1.33 -2.00 1.46; O -1.23 -0.10 2.53; In 1.51 0.65 -2.31; O -0.70 2.73 0.40; O 1.83 -0.19 2.26; O -0.56 1.24 -2.67; O 0.63 -2.62 1.48; O 3.00 0.26 -0.73; O -2.89 -0.02 -1.74", "imaginary_wavenumber_cm⁻¹": 100}, "end": {"metals_about_the_emptied_site": "In3La"}, "end_over_the_start_eV": {"r²SCAN": 0.26, "HSE06": 0.16, "DD-PBE0": 0.16, "HISS": -0.01, "HSE06, relaxed": 0.17}, "barrier_eV": {"r²SCAN": 0.42, "HSE06": 0.41, "DD-PBE0": 0.41, "HISS": 0.37, "HSE06, relaxed": 0.42}, "barrier's_range_across_methods": {"eV": 0.05, "percent_of_their_mean": 13}, "zero-point_change_eV": 0.01, "rates": {"100 °C": {"prefactor_THz": 3.1, "log10_of_the_rate_per_second": {"r²SCAN": 6.8, "HSE06": 7.0, "DD-PBE0": 7.0, "HISS": 7.5, "HSE06, relaxed": 6.8}, "range_in_decades": 0.7}, "250 °C": {"prefactor_THz": 3.4, "log10_of_the_rate_per_second": {"r²SCAN": 8.5, "HSE06": 8.6, "DD-PBE0": 8.6, "HISS": 8.9, "HSE06, relaxed": 8.4}, "range_in_decades": 0.5}, "400 °C": {"prefactor_THz": 3.5, "log10_of_the_rate_per_second": {"r²SCAN": 9.4, "HSE06": 9.5, "DD-PBE0": 9.5, "HISS": 9.8, "HSE06, relaxed": 9.4}, "range_in_decades": 0.4}}}, {"hop": "the vacancy moves", "saddles_on_the_way": 2, "at_the_highest": "a rearrangement on the way", "film's_change": {"furthest_move": "O by 2.51 Å", "move_over_0.5_Å": "3 O", "bonds_broken": "2 In–O", "bonds_made": "3 In–O"}, "saddle": {"its_unstable_mode_moves_most": "In", "moving_O's_metals": "In at 2.05 Å (5 O), In at 2.16 Å (6 O), In at 2.30 Å (6 O)", "atoms_within_3.5_Å_of_the_moving_O_xyz": "O 0.00 0.00 0.00; In -1.39 -0.97 1.15; In 2.14 -0.14 -0.21; In 0.38 1.94 1.18; O 1.42 -0.71 -2.16; O -1.18 0.94 2.25; O 1.93 1.94 -0.51; O 1.86 0.55 2.03; In -0.24 -1.95 -2.03; O -1.43 -2.51 -0.41; In -1.86 2.60 -1.19", "imaginary_wavenumber_cm⁻¹": 61}, "end": {"metals_about_the_emptied_site": "In4"}, "end_over_the_start_eV": {"r²SCAN": 0.23, "HSE06": 0.13, "DD-PBE0": 0.13, "HISS": 0.02}, "barrier_eV": {"r²SCAN": 0.6, "HSE06": 0.55, "DD-PBE0": 0.56, "HISS": 0.52}, "barrier's_range_across_methods": {"eV": 0.08, "percent_of_their_mean": 15}, "zero-point_change_eV": 0.01, "rates": {"100 °C": {"prefactor_THz": 4.5, "log10_of_the_rate_per_second": {"r²SCAN": 4.5, "HSE06": 5.2, "DD-PBE0": 5.1, "HISS": 5.6}, "range_in_decades": 1.1}, "250 °C": {"prefactor_THz": 4.9, "log10_of_the_rate_per_second": {"r²SCAN": 6.9, "HSE06": 7.4, "DD-PBE0": 7.3, "HISS": 7.7}, "range_in_decades": 0.8}, "400 °C": {"prefactor_THz": 5.2, "log10_of_the_rate_per_second": {"r²SCAN": 8.2, "HSE06": 8.6, "DD-PBE0": 8.5, "HISS": 8.8}, "range_in_decades": 0.6}}, "notes": ["At the saddle, relaxing in HSE06 led to another structure, with a move of 0.6 Å, so that has no value.", "At the end, relaxing in HSE06 led to another structure, with a move of 0.6 Å, so that has no value."]}]}, {"charge": "0", "start": {"vacant_O_site_in_the_perfect_film": {"its_metals_(and_how_many_O_each_has)": "In at 2.13 Å (6 O), In at 2.14 Å (6 O), In at 2.18 Å (6 O), La at 2.40 Å (8 O)", "Bader_charge_e": -1.3, "electron's_potential_energy_over_the_mean_at_O_eV": -0.07}, "trapped_electrons": {"of_the_highest_filled_level": "In with 5 O has 17% (and gains 0.59 e), In with 5 O has 10% (and gains 0.31 e), In with 5 O has 6% (and gains 0.21 e)", "closest_of_those_metals": "In–In at 3.07 Å, against 3.27 in the perfect film"}}, "search": "12 relaxations at neighbouring places, 11 NEBs and 10 saddles", "ionising": "It can give electrons to the conduction band. In r²SCAN the lowest such way found has its top 0.00 eV over the start. That is only an upper bound, and has no rate, since the band lies well over its true edge at this k-point.", "hops": "None with a converged saddle and its electrons trapped all the way was found within about 3.5 eV, which doesn't show that there is none.", "notes": ["The search went on past any minimum in which its electrons stayed on the same two metals, or in the same lone pair of a Sn, Sb or Ge, and counted that as its own site."]}], "note_on_the_runs": "A run of rough relaxations has up to four, with the time of all and the steps of the longest.", "run_times": ["rough r²SCAN relaxations of a search, in our DFT code, 10 runs (149 atoms): 62 to 1,317 s each on 4 vCPUs (AMD EPYC, Intel Xeon).", "rough r²SCAN bands, with their saddles and descents, in our DFT code, 43 runs (149 atoms): 151 to 4,450 s each on 4 vCPUs (AMD EPYC, Intel Xeon).", "r²SCAN saddle search and single point, in our DFT code, 3 runs (149 atoms): 311 to 575 s each on 8 vCPUs (Intel Xeon).", "single points in HSE06, DD-PBE0, HISS, with the search for lower states, in our DFT code, 6 runs (149 atoms): 531 to 1,201 s each on 16 vCPUs (AMD EPYC, Intel Xeon).", "HSE06 saddle search and single point, in our DFT code, 2 runs (149 atoms): 1,185 to 1,396 s each on 16 vCPUs (AMD EPYC, Intel Xeon).", "r²SCAN relaxation and single point, in our DFT code, 4 runs (149 atoms): 182 to 400 s each on 8 vCPUs (Intel Xeon).", "HSE06 relaxation and single point, in our DFT code, 3 runs (149 atoms): 341 to 486 s each on 16 vCPUs (AMD EPYC, Intel Xeon).", "the whole cell's rough r²SCAN force constants, by finite differences, in our DFT code, 4 runs (149 atoms): 148 to 179 s each on one H100.", "HSE06 saddle search and single point, in our DFT code (149 atoms): 64 s on one H100."]}